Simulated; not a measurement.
{"material": "Pm-3n V₃Sb(100) on Fm-3m PbS(100)", "family": "metals on semiconductors and insulators", "design": {"substrate": "PbS", "film": "V3Sb", "fit": 1}, "method": "One abrupt interface between two stoichiometric slabs in vacuum, at 0 K, with the film strained to the substrate. Indices are on the axes of each space group's standard setting. Each crystal was relaxed beforehand in r²SCAN+rVV10 in VASP. The learned potential PET-MAD ranked its faces and endings, and with D3 chose the arrangement, and but for magnetic metals and some other magnets set the film's thinning and inner displacements and each slab's far face, which DFT holds as they are. r²SCAN+rVV10 in our DFT code (PAW, 480 eV, dipole correction) relaxed up to 6 Å on each side of the interface, and the same atoms of each slab alone, for up to three pairs of endings. The values are those of the pair with the highest work of separation less the cost of its two cuts, which is the potential's less what the bare slabs gain in DFT. Band edges are those of the unstrained bulk crystals in HSE06, plus any spin–orbit shift, lined up by the atoms' potentials in each slab's middle, and followed to the interface along any field there. The spin–orbit shifts of PbS are HSE06's own, on that build. They're how far the whole zone's edges move, against the mean potential, when the coupling is turned on.", "check_against_measurements": {"summary": "The barriers were compared with published measurements on 249 pairs, whatever face was measured and with a pair's two barriers related by its measured gap, and were 0.45 eV off for electrons and 0.53 for holes (root mean square), with the largest misses on wide gaps. Their differences between two substrates under one metal beat predicting none, though for electrons only narrowly without the gaps of over 5 eV, but those between two metals on one substrate didn't: they were 0.44 eV off against 0.38, though 70% of those measured at 0.2 eV or more had the right sign. The works were compared with those of 62 pairs, mostly from liquid drops on ceramics or glass and then raised by 28% (the median by which the solid metals' calculated surface energies exceed their liquids' measured surface tensions), and were 0.76 J/m² too high on average, most of all on nitrides, SiC and diamond, and their differences were worse than predicting none (1.04 against 0.54 J/m²). The dipole is unchecked. Where two metals' barriers were calculated to differ by 0.65 eV or more, the measured difference was typically a third of that, so a ranking of metals is the calculation's, and may not hold in real contacts. The 25 electron barriers that were calculated at 0.6 eV or less, with 1.5 eV or more for holes, were 0.5 eV too low on average. About a fifth of the library was added after this comparison: most of its magnets, ordered alloys and semimetals, every crystal of over 24 atoms, and those with Pr, Nd or a noble gas. Eleven electron barriers with those metals, seven of them Cr's, were then 0.77 eV off, or 0.43 without Cr on BN, which was 2.2 eV too low. Three more were stopped unfinished.", "properties": {"electron barrier": {"bar": "missed, with an error in a change of substrate of 0.63 eV, against a bar of 0.40 and 1.31 for predicting no change", "least_change_taken_as_resolved": "0.65 eV"}, "hole barrier": {"bar": "missed, with an error in a change of substrate of 0.80 eV, against a bar of 0.40 and 1.71 for predicting no change", "least_change_taken_as_resolved": "0.8 eV"}}, "failed": {"a barrier's change between two metals on one substrate": "an error of 0.44 eV, against a bar of 0.40 and 0.38 for predicting no change", "work of separation": "an error in a change of 1.04 J/m², against a bar of 0.45 and 0.54 for predicting no change"}}, "known_limit": "Against measurements of liquid metals on crystals with a gap, this method's works of separation did worse than predicting no change. They are those of ideal, clean faces, and can be many times the measured ones, above all on diamond, SiC and nitrides. Our DFT code often warns that a k-mesh, which is shifted off Γ, lacks the crystal's symmetry. For 107 bulk crystals with that warning, the HSE06 gaps were within 0.1 eV of VASP's. Its effect on the slabs is untested.", "warnings": ["Nothing tests how far the two crystals would react in time, or whether this interface could be grown. Other faces, endings or oxygen contents can give very different values."], "caution": "Some of these results are doubtful; see the notes after them.", "substrate": {"formula": "PbS", "space_group": "Fm-3m", "lattice_lengths_A": [5.944, 5.944, 5.944], "face": "(100)", "cells_in_the_ending": 1, "outer_planes_before_relaxing": "PbS, PbS at 3.0 Å", "on_the_relaxed_bare_face": "each element's outermost atom lies at a depth of 0.0 Å for Pb and 0.0 Å for S", "hse06_gap_eV": 0.3, "r2scan_rvv10_gap_without_spin_orbit_coupling_eV": 0.59, "spin_orbit_coupling_included": true, "bare_ionisation_energy_eV": 4.4, "bare_electron_affinity_eV": 4.1}, "film": {"formula": "V3Sb", "space_group": "Pm-3n", "lattice_lengths_A": [4.899, 4.899, 4.899], "face": "(100)", "cells_in_the_ending": 1, "outer_planes_before_relaxing": "V, V₂Sb at 1.2 Å, V at 2.4 Å", "on_the_relaxed_bare_face": "each element's outermost atom lies at a depth of 0.0 Å for V and 0.9 Å for Sb", "note": "The lattice lengths are the unstrained crystal's, and the bare levels the strained film's.", "bare_work_function_eV": 3.42}, "fit": "4 cells of V₃Sb(100) on 5 of PbS(100), with [001] along [01-3], in 88.3 Å² and 160 atoms; the film is strained by −4.1% and −4.1% in the plane and +2.2% along its normal", "values": {"electron_barrier_eV": -0.02, "hole_barrier_eV": 0.32, "work_of_separation_J_per_m2": 2.07, "shortest_distance_across_A": 2.23, "interface_dipole_eV": -0.67}, "standard_errors": {}, "definitions": {"electron_barrier_eV": "The substrate's conduction edge less the Fermi level.", "hole_barrier_eV": "The Fermi level less the substrate's valence edge.", "work_of_separation_J_per_m2": "The energy to part the interface into two relaxed slabs, with the film still strained.", "shortest_distance_across_A": "The shortest distance between an atom of the substrate and one of the film.", "interface_dipole_eV": "How far joining raises the film's levels against the substrate's, from where a common vacuum level puts them."}, "search": ["the learned potential PET-MAD, with D3's dispersion, relaxed 32 placings of 2 pairs of endings, and has a work of separation of 2.19 J/m² for this one", "PbS ends, before relaxing and in one cell of its face, in PbS, PbS at 3.0 Å", "V₃Sb ends, before relaxing and in one cell of its face, in V, V₂Sb at 1.2 Å, V at 2.4 Å"], "other_endings": null, "bonding": "shortest distance across 2.23 Å (V–S, the film's atom first); contacts within 1.17 times their covalent radii and 0.7 Å of both atoms' shortest: V–S 12.5 per nm² at 2.23–2.45 Å, V–Pb 5.7 per nm² at 2.74–3.15 Å", "structure": {"cell_A": [[4.203, 8.407, 0.0], [-8.407, 4.203, 0.0], [0.0, 0.0, 48.0]], "symbols": "Pb S Pb S Pb S Pb S Pb S Pb S Pb S Pb S Pb S Pb S Pb S Pb S Pb S Pb S Pb S Pb S Pb S Pb S Pb S Pb S Pb S Pb S Pb S Pb S Pb S Pb S Pb S Pb S Pb S Pb S Pb S Pb S Pb S Pb S Pb S Pb S Pb S Pb S Pb S Pb S V V Sb V V V Sb V V V Sb V V V Sb V V V Sb V V V Sb V V V Sb V V V Sb V V V Sb V V V Sb V V V Sb V V V Sb V V V Sb V V V Sb V V V Sb V V V Sb V V V Sb V V V Sb V V V Sb V V V Sb V", "substrate_atoms": 80, "positions_from_the_learned_potential_A": [[-2.1, 6.31, 6.82], [-4.2, 4.21, 6.87], [-4.2, 4.2, 9.64], [-2.1, 6.3, 9.6], [-2.1, 6.3, 12.75], [-4.2, 4.2, 12.75], [-4.2, 4.2, 15.72], [-2.1, 6.3, 15.72], [-2.1, 6.3, 18.69], [-4.2, 4.2, 18.69], [-4.2, 4.2, 21.67], [-2.1, 6.3, 21.67], [-2.06, 6.34, 24.6], [-4.21, 4.22, 24.53], [-3.76, 4.35, 27.92], [-1.33, 5.6, 27.47], [-2.1, 10.51, 6.82], [-4.2, 8.41, 6.87], [-4.2, 8.4, 9.64], [-2.1, 10.51, 9.6], [-2.1, 10.51, 12.75], [-4.2, 8.41, 12.75], [-4.2, 8.41, 15.72], [-2.1, 10.51, 15.72], [-2.1, 10.51, 18.69], [-4.2, 8.41, 18.69], [-4.2, 8.41, 21.67], [-2.1, 10.51, 21.67], [-2.05, 10.5, 24.59], [-4.24, 8.42, 24.58], [2.55, 5.28, 27.88], [-2.19, 11.24, 27.55], [-6.3, 6.31, 6.82], [-8.4, 4.21, 6.87], [-4.2, 12.61, 9.64], [-6.3, 6.3, 9.6], [-6.3, 6.3, 12.75], [0.0, 0.0, 12.75], [0.0, 0.0, 15.72], [-6.3, 6.3, 15.72], [-6.3, 6.3, 18.69], [0.0, 0.0, 18.69], [0.0, 0.0, 21.67], [-6.3, 6.3, 21.67], [-6.28, 6.35, 24.56], [-0.01, 0.01, 24.56], [3.64, 8.15, 27.28], [-6.11, 5.74, 29.08], [2.11, 6.31, 6.82], [0.01, 4.21, 6.87], [0.0, 4.2, 9.64], [2.11, 6.3, 9.6], [2.1, 6.3, 12.75], [0.0, 4.2, 12.75], [0.0, 4.2, 15.72], [2.1, 6.3, 15.72], [2.1, 6.3, 18.69], [0.0, 4.2, 18.69], [0.0, 4.2, 21.67], [2.1, 6.3, 21.67], [2.02, 6.23, 24.58], [0.03, 4.19, 24.46], [-0.21, 3.05, 28.05], [0.43, 7.72, 29.07], [-2.1, 2.1, 6.82], [0.01, 8.41, 6.87], [0.0, 8.4, 9.64], [-2.1, 2.1, 9.6], [-2.1, 2.1, 12.75], [0.0, 8.41, 12.75], [0.0, 8.41, 15.72], [-2.1, 2.1, 15.72], [-2.1, 2.1, 18.69], [0.0, 8.41, 18.69], [0.0, 8.41, 21.67], [-2.1, 2.1, 21.67], [-2.19, 2.13, 24.53], [-0.02, 8.41, 24.51], [-2.55, 8.61, 28.14], [-2.75, 1.87, 27.44], [-3.02, 9.34, 40.8], [-0.63, 8.15, 40.79], [-0.77, 10.85, 41.18], [-2.87, 11.9, 39.74], [-1.27, 9.85, 38.51], [-4.47, 3.45, 38.51], [-3.92, 9.8, 38.36], [-2.87, 11.9, 37.2], [-2.9, 9.29, 35.95], [-0.74, 8.21, 35.95], [-0.77, 10.85, 35.95], [-2.87, 11.9, 34.71], [-1.28, 9.83, 33.43], [-4.46, 3.45, 33.41], [-3.93, 9.8, 33.49], [-2.85, 11.9, 32.2], [-2.95, 9.28, 31.08], [-0.75, 8.18, 31.04], [-0.76, 10.81, 30.88], [-6.96, 3.58, 29.65], [-5.12, 5.14, 40.8], [-2.73, 3.95, 40.79], [-2.88, 6.65, 41.18], [-4.97, 7.7, 39.74], [-3.37, 5.64, 38.51], [-2.37, 7.65, 38.51], [-6.02, 5.59, 38.36], [-4.97, 7.7, 37.2], [-5.0, 5.08, 35.95], [-2.84, 4.0, 35.95], [-2.87, 6.65, 35.95], [-4.97, 7.7, 34.71], [-3.37, 5.63, 33.42], [-2.37, 7.66, 33.41], [-6.01, 5.59, 33.51], [-4.97, 7.69, 32.2], [-5.0, 5.04, 31.07], [-2.79, 3.94, 31.02], [-2.87, 6.6, 30.85], [-5.02, 7.68, 29.79], [1.19, 7.24, 40.8], [-4.83, 10.25, 40.79], [3.43, 8.75, 41.18], [1.33, 9.8, 39.74], [2.94, 7.74, 38.51], [-0.26, 1.34, 38.51], [0.29, 7.7, 38.36], [1.34, 9.8, 37.2], [1.31, 7.19, 35.95], [-4.94, 10.31, 35.95], [3.44, 8.75, 35.95], [1.34, 9.8, 34.71], [2.94, 7.74, 33.41], [-0.26, 1.35, 33.41], [0.28, 7.7, 33.5], [1.36, 9.78, 32.22], [1.38, 7.19, 31.11], [-4.81, 10.25, 30.88], [3.47, 8.75, 30.82], [-2.84, 1.43, 29.66], [-0.91, 3.04, 40.8], [-6.94, 6.05, 40.79], [1.33, 4.54, 41.18], [-0.77, 5.6, 39.74], [0.83, 3.54, 38.51], [1.84, 5.55, 38.51], [-1.81, 3.49, 38.36], [-0.77, 5.59, 37.2], [-0.79, 2.98, 35.95], [-7.04, 6.1, 35.95], [1.34, 4.54, 35.95], [-0.76, 5.6, 34.71], [0.83, 3.53, 33.45], [1.85, 5.57, 33.44], [-1.81, 3.49, 33.5], [-0.78, 5.62, 32.22], [-0.88, 3.03, 31.0], [-7.08, 6.15, 31.14], [1.31, 4.57, 30.94], [-0.69, 5.72, 29.63]], "relaxed_positions_A": [[-2.1, 6.31, 6.82], [-4.2, 4.21, 6.87], [-4.2, 4.2, 9.64], [-2.1, 6.3, 9.6], [-2.1, 6.3, 12.75], [-4.2, 4.2, 12.75], [-4.2, 4.2, 15.72], [-2.1, 6.3, 15.72], [-2.1, 6.3, 18.69], [-4.2, 4.2, 18.69], [-4.2, 4.2, 21.67], [-2.1, 6.3, 21.67], [-2.08, 6.33, 24.57], [-4.25, 4.2, 24.52], [-3.6, 4.37, 28.05], [-1.15, 5.52, 27.43], [-2.1, 10.51, 6.82], [-4.2, 8.41, 6.87], [-4.2, 8.4, 9.64], [-2.1, 10.51, 9.6], [-2.1, 10.51, 12.75], [-4.2, 8.41, 12.75], [-4.2, 8.41, 15.72], [-2.1, 10.51, 15.72], [-2.1, 10.51, 18.69], [-4.2, 8.41, 18.69], [-4.2, 8.41, 21.67], [-2.1, 10.51, 21.67], [-2.05, 10.51, 24.57], [-4.3, 8.39, 24.62], [2.55, 5.04, 27.6], [-2.09, 11.31, 27.54], [-6.3, 6.31, 6.82], [-8.4, 4.21, 6.87], [-4.2, 12.61, 9.64], [-6.3, 6.3, 9.6], [-6.3, 6.3, 12.75], [0.0, 0.0, 12.75], [0.0, 0.0, 15.72], [-6.3, 6.3, 15.72], [-6.3, 6.3, 18.69], [0.0, 0.0, 18.69], [0.0, 0.0, 21.67], [-6.3, 6.3, 21.67], [-6.29, 6.35, 24.55], [-0.09, -0.04, 24.64], [3.6, 7.99, 27.36], [-6.02, 5.77, 29.11], [2.11, 6.31, 6.82], [0.01, 4.21, 6.87], [0.0, 4.2, 9.64], [2.11, 6.3, 9.6], [2.1, 6.3, 12.75], [0.0, 4.2, 12.75], [0.0, 4.2, 15.72], [2.1, 6.3, 15.72], [2.1, 6.3, 18.69], [0.0, 4.2, 18.69], [0.0, 4.2, 21.67], [2.1, 6.3, 21.67], [1.96, 6.26, 24.52], [-0.04, 4.16, 24.45], [-0.2, 2.92, 28.11], [0.44, 7.71, 29.13], [-2.1, 2.1, 6.82], [0.01, 8.41, 6.87], [0.0, 8.4, 9.64], [-2.1, 2.1, 9.6], [-2.1, 2.1, 12.75], [0.0, 8.41, 12.75], [0.0, 8.41, 15.72], [-2.1, 2.1, 15.72], [-2.1, 2.1, 18.69], [0.0, 8.41, 18.69], [0.0, 8.41, 21.67], [-2.1, 2.1, 21.67], [-2.17, 2.14, 24.5], [-0.07, 8.39, 24.53], [-2.61, 8.78, 28.33], [-2.76, 1.83, 27.42], [-2.98, 9.36, 40.89], [-0.6, 8.17, 40.88], [-0.74, 10.87, 41.27], [-2.84, 11.92, 39.83], [-1.23, 9.86, 38.6], [-4.43, 3.46, 38.6], [-3.88, 9.81, 38.45], [-2.83, 11.92, 37.28], [-2.86, 9.31, 36.04], [-0.7, 8.22, 36.04], [-0.73, 10.87, 36.04], [-2.83, 11.92, 34.77], [-1.24, 9.88, 33.49], [-4.43, 3.46, 33.49], [-3.91, 9.82, 33.56], [-2.81, 11.93, 32.25], [-2.88, 9.34, 31.14], [-0.71, 8.25, 31.08], [-0.71, 10.86, 30.91], [-6.9, 3.64, 29.61], [-5.08, 5.16, 40.89], [-2.7, 3.96, 40.88], [-2.84, 6.66, 41.27], [-4.94, 7.72, 39.83], [-3.33, 5.66, 38.6], [-2.33, 7.67, 38.6], [-5.98, 5.61, 38.45], [-4.94, 7.71, 37.28], [-4.96, 5.1, 36.04], [-2.8, 4.02, 36.04], [-2.83, 6.66, 36.04], [-4.94, 7.72, 34.78], [-3.33, 5.66, 33.48], [-2.35, 7.67, 33.48], [-5.98, 5.61, 33.58], [-4.95, 7.7, 32.24], [-4.97, 5.09, 31.1], [-2.74, 3.98, 31.05], [-2.84, 6.65, 30.91], [-4.99, 7.76, 29.74], [1.22, 7.26, 40.89], [-4.8, 10.27, 40.88], [3.46, 8.77, 41.27], [1.37, 9.82, 39.83], [2.97, 7.76, 38.6], [-0.23, 1.36, 38.6], [0.32, 7.71, 38.45], [1.37, 9.82, 37.28], [1.34, 7.2, 36.04], [-4.9, 10.33, 36.04], [3.47, 8.77, 36.04], [1.37, 9.82, 34.77], [2.97, 7.77, 33.48], [-0.23, 1.35, 33.48], [0.31, 7.72, 33.57], [1.38, 9.79, 32.25], [1.38, 7.21, 31.13], [-4.78, 10.23, 30.89], [3.5, 8.74, 30.87], [-2.78, 1.49, 29.65], [-0.88, 3.05, 40.89], [-6.9, 6.07, 40.88], [1.36, 4.56, 41.27], [-0.74, 5.62, 39.83], [0.87, 3.56, 38.6], [1.87, 5.57, 38.6], [-1.78, 3.51, 38.45], [-0.73, 5.61, 37.28], [-0.76, 3.0, 36.04], [-7.01, 6.12, 36.04], [1.37, 4.56, 36.04], [-0.73, 5.61, 34.77], [0.87, 3.56, 33.5], [1.87, 5.57, 33.5], [-1.78, 3.51, 33.55], [-0.74, 5.63, 32.26], [-0.84, 3.03, 31.01], [-7.05, 6.16, 31.14], [1.35, 4.59, 30.94], [-0.73, 5.66, 29.61]], "largest_force_eV_per_A": 0.042}, "notes_on_the_results": {"warnings": ["Spin–orbit coupling may close or invert PbS's gap, so its edges may be out by a few tenths of an eV.", "A negative barrier's size isn't reliable, since the edges were corrected after the charge had settled, and the k-mesh misses the band's extremum. It means that there is little or no barrier, and that the other is about the gap.", "The joined cell has rearranged, moving an atom of Pb in PbS by 2.7 Å, and another search could end elsewhere.", "The comparison with measurements had no search of the whole zone, and took every spin–orbit shift from r²SCAN, so it doesn't test how the edges of PbS are found here."], "why_null": "Values of other_endings that aren't known to be sound are left out."}, "run_times": ["structure search with the learned potential PET-MAD and D3 (160 atoms): 446 s on 16 vCPUs (AMD EPYC).", "r²SCAN+rVV10 potentials and edges of a bulk crystal in our DFT code (2 atoms): 5 s on 16 vCPUs (AMD EPYC).", "HSE06 band edges of a bulk crystal in our DFT code (2 atoms): 8 s on 16 vCPUs (AMD EPYC).", "r²SCAN+rVV10 relaxation of a slab in our DFT code, 6 runs (80 to 160 atoms): 26 to 2,109 s each on 16 vCPUs (AMD EPYC, Intel Xeon).", "r²SCAN+rVV10 single point of a slab in our DFT code, 2 runs (160 atoms): 192 to 229 s each on 60 vCPUs (Intel Xeon).", "r²SCAN+rVV10 single point of a slab in our DFT code, 3 runs (80 atoms): 62 to 155 s each on 16 vCPUs (AMD EPYC).", "HSE06 band edges of PbS, at listed points and over the zone, in our DFT code (2 atoms): 9 s on 16 vCPUs (AMD EPYC).", "HSE06 band edges of PbS over the zone, without and with spin–orbit coupling, each started from r²SCAN, in our DFT code (2 atoms): 54 s on 16 vCPUs (Intel Xeon)."]}